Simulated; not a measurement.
{"material": "Cm ScAl₃N₄(010) [wurtzite (11-20)] on Fm-3m CaF₂(111)", "family": "junctions of semiconductors and insulators", "design": {"substrate": "CaF2", "film": "ScAl3N4", "fit": 1}, "method": "One abrupt interface between two stoichiometric slabs in vacuum, at 0 K, with the film strained to the substrate. Indices are on the axes of each space group's standard setting. Each crystal was relaxed beforehand in r²SCAN+rVV10 in VASP. The learned potential PET-MAD ranked its faces and endings, and with D3 chose the arrangement, and but for magnetic metals and some other magnets set the film's thinning and inner displacements and each slab's far face, which DFT holds as they are. r²SCAN+rVV10 in our DFT code (PAW, 480 eV, dipole correction) relaxed up to 6 Å on each side of the interface, and the same atoms of each slab alone, for up to three pairs of endings. The values are those of the pair with the highest work of separation less the cost of its two cuts, which is the potential's less what the bare slabs gain in DFT. Band edges are those of the unstrained bulk crystals in HSE06, plus any spin–orbit shift from r²SCAN in VASP, lined up by the atoms' potentials in each slab's middle, and followed to the interface along any field there.", "check_against_measurements": {"summary": "The valence offsets were compared with published measurements on 103 pairs, whatever face was measured, and the conduction offsets on 40, many of them derived from measured gaps. They were 0.91 and 0.93 eV off (root mean square). Half of the valence offsets were within 0.38 eV, but 19 missed by over 1 eV, and the worst by 3.9 eV. Sorted afterwards, those with a face that is said to be made neutral by a partly filled plane, or with a warning of a field, did no better than predicting no change, and those with a gap of over 6 eV were about 1.2 eV off. The work and the dipole are unchecked. About a fifth of the library was added after this comparison: most of its magnets, ordered alloys and semimetals, every crystal of over 24 atoms, and those with Pr, Nd or a noble gas.", "properties": {"valence offset": {"bar": "missed, with a mean error in a change of 0.92 eV, against a bar of 0.35 and 1.76 for predicting no change", "least_change_taken_as_resolved": "0.95 eV"}, "conduction offset": {"bar": "missed, with a mean error in a change of 0.70 eV, against a bar of 0.35 and 1.42 for predicting no change", "least_change_taken_as_resolved": "0.95 eV"}}}, "known_limit": "Our DFT code often warns that a k-mesh, which is shifted off Γ, lacks the crystal's symmetry. For 107 bulk crystals with that warning, the HSE06 gaps were within 0.1 eV of VASP's. Its effect on the slabs is untested.", "warnings": ["ScAl₃N₄ is a small ordered cell, which stands for a crystal whose mixed atoms are usually disordered. Its gap and band edges may differ from a random one's by a few tenths of an eV.", "Nothing tests how far the two crystals would react in time, or whether this interface could be grown. Other faces, endings or oxygen contents can give very different values."], "caution": "Some of these results are doubtful; see the notes after them.", "substrate": {"formula": "CaF2", "space_group": "Fm-3m", "lattice_lengths_A": [5.427, 5.427, 5.427], "face": "(111)", "cells_in_the_ending": 1, "outer_planes_before_relaxing": "F, Ca at 0.8 Å, F at 1.6 Å", "on_the_relaxed_bare_face": "each element's outermost atom lies at a depth of 0.0 Å for F and 0.8 Å for Ca", "hse06_gap_eV": 9.49, "r2scan_rvv10_gap_without_spin_orbit_coupling_eV": 7.94, "spin_orbit_coupling_included": false, "bare_ionisation_energy_eV": 9.65, "bare_electron_affinity_eV": 0.16}, "film": {"formula": "ScAl3N4", "space_group": "Cm", "lattice_lengths_A": [11.554, 3.202, 5.592], "face": "(010)", "cells_in_the_ending": 1, "outer_planes_before_relaxing": "ScAl₃N₄, ScAl₃N₄ at 1.6 Å", "on_the_relaxed_bare_face": "each element's outermost atom lies at a depth of 0.0 Å for Sc, 0.1 Å for N and 0.5 Å for Al", "note": "The lattice lengths are the unstrained crystal's, and the bare levels the strained film's.", "hse06_gap_eV": 5.04, "r2scan_rvv10_gap_without_spin_orbit_coupling_eV": 4.23, "spin_orbit_coupling_included": false, "bare_ionisation_energy_eV": 6.07, "bare_electron_affinity_eV": 1.03}, "fit": "2 cells of ScAl₃N₄(010) on 9 of CaF₂(111), with [001] along [10-1], in 114.8 Å² and 354 atoms; the film is strained by +2.9% and −1.4% in the plane and −0.4% along its normal", "values": {"valence_offset_eV": 4.3, "conduction_offset_eV": -0.15, "work_of_separation_J_per_m2": 0.97, "shortest_distance_across_A": 1.74, "interface_dipole_eV": 0.71, "alignment": "straddling (type I), with the lower conduction edge in ScAl₃N₄ and the higher valence edge in ScAl₃N₄"}, "standard_errors": {}, "definitions": {"valence_offset_eV": "The film's valence edge less the substrate's.", "conduction_offset_eV": "The film's conduction edge less the substrate's.", "work_of_separation_J_per_m2": "The energy to part the interface into two relaxed slabs, with the film still strained.", "shortest_distance_across_A": "The shortest distance between an atom of the substrate and one of the film.", "interface_dipole_eV": "How far joining raises the film's levels against the substrate's, from where a common vacuum level puts them."}, "search": ["the learned potential PET-MAD, with D3's dispersion, relaxed 32 placings, and has a work of separation of 1.21 J/m² for this one", "CaF₂ ends, before relaxing and in one cell of its face, in F, Ca at 0.8 Å, F at 1.6 Å", "ScAl₃N₄ ends, before relaxing and in one cell of its face, in ScAl₃N₄, ScAl₃N₄ at 1.6 Å", "ScAl₃N₄'s indices are on its ordered cell's axes, and its (010) is the (11-20) face of its parent wurtzite"], "other_endings": [], "bonding": "shortest distance across 1.74 Å (Al–F, the film's atom first); contacts within 1.17 times their covalent radii and 0.7 Å of both atoms' shortest: Al–F 4.4 per nm² at 1.74–1.91 Å, Sc–F 1.7 per nm² at 2.10–2.11 Å, N–Ca 4.4 per nm² at 2.33–2.75 Å", "structure": {"cell_A": [[11.512, 0.0, 0.0], [-5.756, 9.97, 0.0], [0.0, 0.0, 50.4]], "symbols": "F Ca F F Ca F F Ca F F Ca F F Ca F F Ca F F Ca F F Ca F F Ca F F Ca F F Ca F F Ca F F Ca F F Ca F F Ca F F Ca F F Ca F F Ca F F Ca F F Ca F F Ca F F Ca F F Ca F F Ca F F Ca F F Ca F F Ca F F Ca F F Ca F F Ca F F Ca F F Ca F F Ca F F Ca F F Ca F F Ca F F Ca F F Ca F F Ca F F Ca F F Ca F F Ca F F Ca F F Ca F F Ca F F Ca F F Ca F F Ca F F Ca F F Ca F F Ca F F Ca F F Ca F F Ca F Sc Al Al Al N N N N Sc Al Al Al N N N N Sc Al Al Al N N N N Sc Al Al Al N N N N Sc Al Al Al N N N N Sc Al Al Al N N N N Sc Al Al Al N N N N Sc Al Al Al N N N N Sc Al Al Al N N N N Sc Al Al Al N N N N Sc Al Al Al N N N N Sc Al Al Al N N N N Sc Al Al Al N N N N Sc Al Al Al N N N N Sc Al Al Al N N N N Sc Al Al Al N N N N Sc Al Al Al N N N N Sc Al Al Al N N N N Sc Al Al Al N N N N Sc Al Al Al N N N N Sc Al Al Al N N N N Sc Al Al Al N N N N Sc Al Al Al N N N N Sc Al Al Al N N N N", "substrate_atoms": 162, "positions_from_the_learned_potential_A": [[0.0, 0.0, 6.77], [1.92, 1.11, 7.57], [0.0, 2.22, 8.36], [1.92, 1.11, 9.91], [-0.0, 2.21, 10.69], [5.76, 9.97, 11.48], [0.0, 2.22, 13.05], [0.0, 0.0, 13.83], [1.92, 1.11, 14.62], [0.0, 0.0, 16.18], [1.92, 1.11, 16.97], [0.0, 2.22, 17.75], [2.01, 1.02, 19.48], [-0.02, 2.21, 20.16], [-5.74, 9.95, 21.0], [-0.12, 2.2, 22.57], [11.21, 0.05, 23.39], [1.84, 0.49, 23.6], [-1.91, 3.33, 6.77], [0.0, 4.43, 7.57], [-1.91, 5.54, 8.36], [0.0, 4.43, 9.91], [-1.92, 5.54, 10.69], [9.59, 3.32, 11.48], [-1.92, 5.54, 13.05], [-1.92, 3.32, 13.83], [0.0, 4.43, 14.62], [-1.92, 3.32, 16.18], [0.0, 4.43, 16.97], [-1.92, 5.54, 17.75], [0.01, 4.4, 19.39], [-1.91, 5.54, 20.1], [9.55, 3.35, 21.02], [-1.79, 5.61, 22.53], [-1.84, 3.58, 23.44], [0.67, 4.49, 23.74], [-3.83, 6.65, 6.77], [-1.92, 7.75, 7.57], [-3.83, 8.86, 8.36], [-1.92, 7.75, 9.91], [-3.84, 8.86, 10.69], [7.67, 6.64, 11.48], [-3.84, 8.86, 13.05], [7.67, 6.65, 13.83], [-1.92, 7.75, 14.62], [7.67, 6.65, 16.18], [-1.92, 7.75, 16.97], [-3.84, 8.86, 17.75], [-1.92, 7.91, 19.39], [-3.9, 8.76, 20.13], [7.66, 6.54, 20.82], [6.01, 7.92, 23.09], [-3.8, 6.59, 23.21], [-1.96, 7.06, 24.65], [3.84, 0.0, 6.77], [5.76, 1.11, 7.57], [3.84, 2.22, 8.36], [5.76, 1.11, 9.91], [3.83, 2.21, 10.69], [-1.92, 9.97, 11.48], [3.84, 2.22, 13.05], [3.84, -0.0, 13.83], [5.76, 1.11, 14.62], [3.84, -0.0, 16.18], [5.76, 1.11, 16.97], [3.84, 2.22, 17.75], [5.61, 1.02, 19.42], [3.8, 2.33, 19.99], [-2.77, 8.41, 22.15], [4.06, 1.56, 22.11], [-1.85, 9.74, 23.62], [4.0, 1.99, 24.55], [1.92, 3.33, 6.77], [3.84, 4.43, 7.57], [1.92, 5.54, 8.36], [3.84, 4.43, 9.91], [1.92, 5.54, 10.69], [1.92, 3.32, 11.48], [1.92, 5.54, 13.05], [1.92, 3.32, 13.83], [3.84, 4.43, 14.62], [1.92, 3.32, 16.18], [3.84, 4.43, 16.97], [1.92, 5.54, 17.75], [3.78, 4.45, 19.31], [1.91, 5.58, 20.14], [1.9, 3.28, 21.01], [1.98, 6.6, 22.29], [2.05, 2.69, 23.25], [3.55, 4.34, 22.94], [0.0, 6.65, 6.77], [1.92, 7.75, 7.57], [0.0, 8.86, 8.36], [1.92, 7.75, 9.91], [-0.0, 8.86, 10.69], [0.0, 6.64, 11.48], [0.0, 8.86, 13.05], [-0.0, 6.65, 13.83], [1.92, 7.75, 14.62], [-0.0, 6.65, 16.18], [1.92, 7.75, 16.97], [0.0, 8.86, 17.75], [1.93, 7.77, 19.34], [0.08, 8.8, 20.09], [-0.07, 6.67, 20.87], [0.04, 9.0, 22.57], [0.13, 6.74, 23.34], [1.68, 8.76, 24.72], [7.68, 0.0, 6.77], [9.6, 1.11, 7.57], [7.68, 2.22, 8.36], [9.59, 1.11, 9.91], [7.67, 2.21, 10.69], [1.92, 9.97, 11.48], [7.67, 2.22, 13.05], [7.67, -0.0, 13.83], [9.59, 1.11, 14.62], [7.67, -0.0, 16.18], [9.59, 1.11, 16.97], [7.67, 2.22, 17.75], [9.61, 1.14, 19.37], [7.66, 2.24, 20.08], [7.66, 0.06, 20.87], [7.48, 2.28, 22.48], [7.71, 0.23, 23.18], [9.52, 1.58, 24.45], [5.76, 3.33, 6.77], [7.68, 4.43, 7.57], [5.76, 5.54, 8.36], [7.68, 4.43, 9.91], [5.75, 5.54, 10.69], [5.76, 3.32, 11.48], [5.76, 5.54, 13.05], [5.76, 3.32, 13.83], [7.67, 4.43, 14.62], [5.76, 3.32, 16.18], [7.67, 4.43, 16.97], [5.76, 5.54, 17.75], [7.72, 4.39, 19.3], [5.8, 5.51, 20.0], [5.71, 3.32, 20.77], [5.88, 5.41, 22.37], [5.48, 3.29, 23.04], [7.54, 4.4, 24.01], [3.84, 6.65, 6.77], [5.76, 7.75, 7.57], [3.84, 8.86, 8.36], [5.76, 7.75, 9.91], [3.83, 8.86, 10.69], [3.84, 6.64, 11.48], [3.84, 8.86, 13.05], [3.84, 6.65, 13.83], [5.76, 7.75, 14.62], [3.84, 6.65, 16.18], [5.76, 7.75, 16.97], [3.84, 8.86, 17.75], [5.78, 7.79, 19.3], [3.86, 8.89, 20.06], [3.96, 6.67, 20.66], [3.65, 8.98, 22.48], [4.07, 6.65, 22.88], [3.63, 6.8, 24.95], [-2.11, 8.95, 43.63], [1.85, 1.21, 43.05], [3.36, 3.74, 43.18], [7.71, 6.31, 43.16], [-4.05, 9.41, 43.33], [3.51, 1.93, 43.27], [7.57, 4.56, 43.55], [-2.16, 7.01, 43.28], [0.68, 3.97, 41.98], [-1.22, 6.35, 41.84], [0.72, 8.81, 41.87], [4.6, 1.37, 41.84], [-1.34, 4.44, 41.84], [0.7, 6.85, 41.83], [-1.04, 9.47, 41.95], [6.45, 1.88, 41.79], [-2.17, 8.91, 40.31], [1.64, 1.31, 40.19], [3.54, 3.83, 40.23], [7.46, 6.35, 40.21], [-4.21, 9.37, 40.23], [3.55, 1.86, 40.23], [7.54, 4.47, 40.3], [-2.17, 6.83, 40.22], [0.69, 3.91, 38.66], [-1.25, 6.28, 38.66], [0.66, 8.81, 38.66], [4.57, 1.37, 38.66], [-1.34, 4.38, 38.66], [0.66, 6.84, 38.66], [-1.09, 9.46, 38.66], [6.45, 1.82, 38.66], [-2.19, 8.89, 37.07], [1.62, 1.3, 37.06], [3.53, 3.83, 37.07], [7.44, 6.35, 37.06], [-4.22, 9.36, 37.07], [3.54, 1.86, 37.06], [7.54, 4.47, 37.07], [-2.18, 6.81, 37.06], [0.69, 3.91, 35.47], [-1.25, 6.28, 35.47], [0.66, 8.81, 35.47], [4.57, 1.37, 35.47], [-1.34, 4.38, 35.47], [0.66, 6.84, 35.47], [-1.09, 9.46, 35.47], [6.45, 1.82, 35.47], [-2.19, 8.89, 33.88], [1.62, 1.3, 33.88], [3.53, 3.83, 33.88], [7.44, 6.35, 33.88], [-4.22, 9.36, 33.88], [3.54, 1.86, 33.88], [7.54, 4.47, 33.88], [-2.18, 6.81, 33.88], [0.69, 3.91, 32.28], [-1.25, 6.28, 32.28], [0.66, 8.81, 32.28], [4.57, 1.37, 32.28], [-1.34, 4.38, 32.28], [0.66, 6.84, 32.28], [-1.09, 9.46, 32.28], [6.45, 1.82, 32.28], [-2.18, 8.91, 30.66], [1.63, 1.31, 30.69], [3.53, 3.82, 30.7], [7.45, 6.35, 30.71], [-4.22, 9.38, 30.71], [3.55, 1.85, 30.7], [7.55, 4.47, 30.68], [-2.19, 6.82, 30.72], [0.73, 3.93, 29.04], [-1.24, 6.31, 29.14], [0.68, 8.82, 29.12], [4.59, 1.37, 29.12], [-1.3, 4.39, 29.11], [0.67, 6.85, 29.14], [-1.07, 9.47, 29.06], [6.47, 1.82, 29.11], [-2.15, 9.0, 27.38], [1.64, 1.42, 27.44], [3.61, 3.83, 27.51], [7.47, 6.36, 27.6], [-4.18, 9.45, 27.53], [3.58, 1.86, 27.52], [7.63, 4.5, 27.56], [-2.23, 6.91, 27.62], [0.63, 4.15, 25.82], [-1.29, 6.26, 26.16], [0.58, 8.67, 26.1], [4.81, 1.45, 26.09], [-1.4, 4.43, 25.91], [0.48, 6.79, 26.08], [-1.0, 9.57, 25.78], [6.56, 1.97, 25.98], [3.65, 8.95, 43.63], [7.61, 1.21, 43.05], [9.11, 3.74, 43.18], [1.95, 6.31, 43.16], [1.71, 9.41, 43.33], [9.27, 1.93, 43.27], [1.81, 4.56, 43.55], [3.59, 7.01, 43.28], [6.44, 3.97, 41.98], [4.54, 6.35, 41.84], [-5.04, 8.81, 41.87], [10.35, 1.37, 41.84], [4.41, 4.44, 41.84], [6.46, 6.85, 41.83], [4.71, 9.47, 41.95], [0.69, 1.88, 41.79], [3.59, 8.91, 40.31], [7.39, 1.31, 40.19], [9.29, 3.83, 40.23], [1.7, 6.35, 40.21], [1.55, 9.37, 40.23], [9.31, 1.86, 40.23], [1.78, 4.47, 40.3], [3.59, 6.83, 40.22], [6.44, 3.91, 38.66], [4.5, 6.28, 38.66], [6.41, 8.81, 38.66], [10.32, 1.37, 38.66], [4.42, 4.38, 38.66], [6.42, 6.84, 38.66], [4.67, 9.46, 38.66], [0.7, 1.82, 38.66], [3.57, 8.89, 37.07], [7.38, 1.3, 37.06], [9.29, 3.83, 37.07], [1.69, 6.35, 37.06], [1.54, 9.36, 37.07], [9.3, 1.86, 37.06], [1.79, 4.47, 37.07], [3.57, 6.81, 37.06], [6.44, 3.91, 35.47], [4.5, 6.28, 35.47], [6.41, 8.81, 35.47], [10.32, 1.37, 35.47], [4.42, 4.38, 35.47], [6.42, 6.84, 35.47], [4.67, 9.46, 35.47], [0.7, 1.82, 35.47], [3.57, 8.89, 33.88], [7.38, 1.3, 33.88], [9.29, 3.83, 33.88], [1.69, 6.35, 33.88], [1.54, 9.36, 33.88], [9.3, 1.86, 33.88], [1.79, 4.47, 33.88], [3.57, 6.81, 33.88], [6.44, 3.91, 32.28], [4.5, 6.28, 32.28], [6.41, 8.81, 32.28], [10.32, 1.37, 32.28], [4.42, 4.38, 32.28], [6.42, 6.84, 32.28], [4.67, 9.46, 32.28], [0.7, 1.82, 32.28], [3.58, 8.92, 30.64], [7.39, 1.3, 30.69], [9.3, 3.82, 30.68], [1.69, 6.36, 30.7], [1.55, 9.37, 30.71], [9.31, 1.85, 30.69], [1.79, 4.48, 30.69], [3.56, 6.84, 30.74], [6.44, 3.9, 29.07], [4.5, 6.3, 29.17], [-5.08, 8.84, 29.12], [10.35, 1.37, 29.09], [4.42, 4.39, 29.16], [6.42, 6.87, 29.16], [4.67, 9.46, 29.0], [0.72, 1.85, 29.11], [3.59, 8.92, 27.3], [7.42, 1.32, 27.48], [-2.17, 3.81, 27.5], [1.69, 6.37, 27.52], [1.56, 9.37, 27.53], [9.34, 1.85, 27.51], [1.86, 4.5, 27.43], [3.57, 6.87, 27.63], [6.66, 4.0, 25.88], [4.65, 6.19, 26.22], [6.3, 8.65, 26.25], [10.5, 1.39, 26.06], [4.71, 4.37, 26.13], [6.43, 6.85, 26.09], [4.84, 9.54, 25.74], [0.68, 2.12, 25.99]], "relaxed_positions_A": [[0.0, 0.0, 6.77], [1.92, 1.11, 7.57], [0.0, 2.22, 8.36], [1.92, 1.11, 9.91], [-0.0, 2.21, 10.69], [5.76, 9.97, 11.48], [0.0, 2.22, 13.05], [0.0, 0.0, 13.83], [1.92, 1.11, 14.62], [0.0, 0.0, 16.18], [1.92, 1.11, 16.97], [0.0, 2.22, 17.75], [2.01, 1.01, 19.43], [-0.04, 2.23, 20.16], [-5.78, 9.98, 20.93], [-0.09, 2.21, 22.52], [11.2, 0.06, 23.32], [1.84, 0.45, 23.49], [-1.91, 3.33, 6.77], [0.0, 4.43, 7.57], [-1.91, 5.54, 8.36], [0.0, 4.43, 9.91], [-1.92, 5.54, 10.69], [9.59, 3.32, 11.48], [-1.92, 5.54, 13.05], [-1.92, 3.32, 13.83], [0.0, 4.43, 14.62], [-1.92, 3.32, 16.18], [0.0, 4.43, 16.97], [-1.92, 5.54, 17.75], [-0.01, 4.41, 19.34], [-1.91, 5.56, 20.12], [9.53, 3.36, 21.02], [-1.77, 5.66, 22.48], [-1.69, 3.68, 23.46], [0.65, 4.5, 23.69], [-3.83, 6.65, 6.77], [-1.92, 7.75, 7.57], [-3.83, 8.86, 8.36], [-1.92, 7.75, 9.91], [-3.84, 8.86, 10.69], [7.67, 6.64, 11.48], [-3.84, 8.86, 13.05], [7.67, 6.65, 13.83], [-1.92, 7.75, 14.62], [7.67, 6.65, 16.18], [-1.92, 7.75, 16.97], [-3.84, 8.86, 17.75], [-1.93, 7.91, 19.36], [-3.92, 8.76, 20.16], [7.65, 6.53, 20.81], [6.01, 7.96, 22.86], [-3.8, 6.6, 23.21], [-1.93, 7.01, 24.62], [3.84, 0.0, 6.77], [5.76, 1.11, 7.57], [3.84, 2.22, 8.36], [5.76, 1.11, 9.91], [3.83, 2.21, 10.69], [-1.92, 9.97, 11.48], [3.84, 2.22, 13.05], [3.84, 0.0, 13.83], [5.76, 1.11, 14.62], [3.84, 0.0, 16.18], [5.76, 1.11, 16.97], [3.84, 2.22, 17.75], [5.57, 1.03, 19.37], [3.78, 2.34, 19.99], [-2.73, 8.39, 22.1], [4.0, 1.57, 22.06], [-1.83, 9.74, 23.56], [4.05, 1.95, 24.5], [1.92, 3.33, 6.77], [3.84, 4.43, 7.57], [1.92, 5.54, 8.36], [3.84, 4.43, 9.91], [1.92, 5.54, 10.69], [1.92, 3.32, 11.48], [1.92, 5.54, 13.05], [1.92, 3.32, 13.83], [3.84, 4.43, 14.62], [1.92, 3.32, 16.18], [3.84, 4.43, 16.97], [1.92, 5.54, 17.75], [3.78, 4.46, 19.28], [1.9, 5.58, 20.15], [1.88, 3.29, 20.95], [1.98, 6.54, 22.24], [2.06, 2.67, 23.23], [3.52, 4.34, 22.85], [0.0, 6.65, 6.77], [1.92, 7.75, 7.57], [0.0, 8.86, 8.36], [1.92, 7.75, 9.91], [-0.0, 8.86, 10.69], [0.0, 6.64, 11.48], [0.0, 8.86, 13.05], [0.0, 6.65, 13.83], [1.92, 7.75, 14.62], [0.0, 6.65, 16.18], [1.92, 7.75, 16.97], [0.0, 8.86, 17.75], [1.92, 7.75, 19.3], [0.1, 8.82, 20.13], [-0.06, 6.67, 20.81], [0.04, 9.05, 22.51], [0.19, 6.84, 23.36], [1.61, 8.55, 24.58], [7.68, 0.0, 6.77], [9.6, 1.11, 7.57], [7.68, 2.22, 8.36], [9.59, 1.11, 9.91], [7.67, 2.21, 10.69], [1.92, 9.97, 11.48], [7.67, 2.22, 13.05], [7.67, 0.0, 13.83], [9.59, 1.11, 14.62], [7.67, 0.0, 16.18], [9.59, 1.11, 16.97], [7.67, 2.22, 17.75], [9.62, 1.17, 19.31], [7.65, 2.23, 20.12], [7.67, 0.06, 20.7], [7.34, 2.19, 22.43], [7.72, 0.47, 23.68], [9.6, 1.65, 24.41], [5.76, 3.33, 6.77], [7.68, 4.43, 7.57], [5.76, 5.54, 8.36], [7.68, 4.43, 9.91], [5.75, 5.54, 10.69], [5.76, 3.32, 11.48], [5.76, 5.54, 13.05], [5.76, 3.32, 13.83], [7.67, 4.43, 14.62], [5.76, 3.32, 16.18], [7.67, 4.43, 16.97], [5.76, 5.54, 17.75], [7.71, 4.39, 19.27], [5.79, 5.53, 20.02], [5.68, 3.35, 20.74], [5.86, 5.43, 22.38], [5.45, 3.32, 23.03], [7.62, 4.37, 23.92], [3.84, 6.65, 6.77], [5.76, 7.75, 7.57], [3.84, 8.86, 8.36], [5.76, 7.75, 9.91], [3.83, 8.86, 10.69], [3.84, 6.64, 11.48], [3.84, 8.86, 13.05], [3.84, 6.65, 13.83], [5.76, 7.75, 14.62], [3.84, 6.65, 16.18], [5.76, 7.75, 16.97], [3.84, 8.86, 17.75], [5.78, 7.79, 19.27], [3.8, 8.94, 20.09], [3.96, 6.7, 20.63], [3.54, 9.11, 22.53], [4.06, 6.74, 22.85], [3.66, 6.68, 24.91], [-2.05, 8.92, 43.58], [1.91, 1.17, 43.0], [3.42, 3.7, 43.13], [7.77, 6.27, 43.11], [-3.99, 9.38, 43.28], [3.57, 1.89, 43.22], [7.63, 4.52, 43.5], [-2.1, 6.98, 43.23], [0.74, 3.93, 41.93], [-1.16, 6.32, 41.79], [0.78, 8.77, 41.82], [4.66, 1.33, 41.79], [-1.28, 4.4, 41.79], [0.76, 6.81, 41.78], [-0.98, 9.43, 41.9], [6.51, 1.84, 41.74], [-2.11, 8.87, 40.26], [1.7, 1.27, 40.14], [3.6, 3.8, 40.18], [7.52, 6.32, 40.16], [-4.15, 9.33, 40.18], [3.61, 1.82, 40.18], [7.6, 4.43, 40.25], [-2.11, 6.79, 40.17], [0.75, 3.87, 38.61], [-1.19, 6.25, 38.61], [0.72, 8.78, 38.61], [4.63, 1.33, 38.61], [-1.28, 4.34, 38.61], [0.72, 6.81, 38.61], [-1.03, 9.42, 38.61], [6.51, 1.79, 38.61], [-2.13, 8.86, 37.02], [1.68, 1.26, 37.01], [3.59, 3.79, 37.02], [7.5, 6.32, 37.01], [-4.16, 9.33, 37.01], [3.6, 1.82, 37.01], [7.6, 4.44, 37.02], [-2.12, 6.77, 37.01], [0.75, 3.87, 35.42], [-1.19, 6.25, 35.42], [0.72, 8.78, 35.42], [4.63, 1.33, 35.42], [-1.28, 4.34, 35.42], [0.72, 6.81, 35.42], [-1.03, 9.42, 35.42], [6.51, 1.79, 35.42], [-2.13, 8.86, 33.83], [1.68, 1.26, 33.82], [3.59, 3.79, 33.83], [7.5, 6.32, 33.82], [-4.16, 9.33, 33.83], [3.6, 1.82, 33.82], [7.6, 4.44, 33.83], [-2.12, 6.77, 33.82], [0.75, 3.87, 32.23], [-1.19, 6.25, 32.23], [0.72, 8.78, 32.23], [4.63, 1.33, 32.23], [-1.28, 4.34, 32.23], [0.72, 6.81, 32.23], [-1.03, 9.42, 32.23], [6.51, 1.79, 32.23], [-2.12, 8.88, 30.61], [1.69, 1.28, 30.63], [3.6, 3.77, 30.66], [7.51, 6.31, 30.66], [-4.16, 9.35, 30.64], [3.61, 1.8, 30.64], [7.61, 4.43, 30.62], [-2.13, 6.8, 30.67], [0.79, 3.9, 29.0], [-1.19, 6.28, 29.1], [0.74, 8.76, 29.07], [4.65, 1.33, 29.06], [-1.25, 4.36, 29.05], [0.74, 6.81, 29.09], [-1.01, 9.42, 28.99], [6.54, 1.79, 29.02], [-2.11, 8.98, 27.32], [1.71, 1.4, 27.38], [3.69, 3.78, 27.46], [7.52, 6.33, 27.53], [-4.14, 9.43, 27.45], [3.66, 1.81, 27.45], [7.69, 4.46, 27.48], [-2.18, 6.89, 27.58], [0.7, 4.16, 25.78], [-1.26, 6.21, 26.13], [0.61, 8.57, 26.07], [4.89, 1.4, 26.02], [-1.35, 4.39, 25.86], [0.53, 6.69, 26.07], [-0.93, 9.52, 25.7], [6.68, 1.87, 25.81], [3.71, 8.92, 43.58], [7.67, 1.17, 43.0], [9.17, 3.7, 43.13], [2.01, 6.27, 43.11], [1.77, 9.38, 43.28], [9.33, 1.89, 43.22], [1.87, 4.52, 43.5], [3.66, 6.98, 43.23], [6.5, 3.93, 41.93], [4.6, 6.32, 41.79], [-4.98, 8.77, 41.82], [10.41, 1.33, 41.79], [4.47, 4.4, 41.79], [6.52, 6.81, 41.78], [4.77, 9.43, 41.9], [0.75, 1.84, 41.74], [3.65, 8.87, 40.26], [7.45, 1.27, 40.14], [9.35, 3.8, 40.18], [1.76, 6.32, 40.16], [1.61, 9.33, 40.18], [9.37, 1.82, 40.18], [1.84, 4.43, 40.25], [3.65, 6.79, 40.17], [6.5, 3.87, 38.61], [4.56, 6.25, 38.61], [6.47, 8.78, 38.61], [10.38, 1.33, 38.61], [4.48, 4.34, 38.61], [6.48, 6.81, 38.61], [4.73, 9.42, 38.61], [0.76, 1.79, 38.61], [3.63, 8.86, 37.02], [7.44, 1.26, 37.01], [9.35, 3.79, 37.02], [1.75, 6.32, 37.01], [1.6, 9.33, 37.01], [9.36, 1.82, 37.01], [1.85, 4.44, 37.02], [3.63, 6.77, 37.01], [6.5, 3.87, 35.42], [4.56, 6.25, 35.42], [6.47, 8.78, 35.42], [10.38, 1.33, 35.42], [4.48, 4.34, 35.42], [6.48, 6.81, 35.42], [4.73, 9.42, 35.42], [0.76, 1.79, 35.42], [3.63, 8.86, 33.83], [7.44, 1.26, 33.82], [9.35, 3.79, 33.83], [1.75, 6.32, 33.82], [1.6, 9.33, 33.83], [9.36, 1.82, 33.82], [1.85, 4.44, 33.83], [3.63, 6.77, 33.82], [6.5, 3.87, 32.23], [4.56, 6.25, 32.23], [6.47, 8.78, 32.23], [10.38, 1.33, 32.23], [4.48, 4.34, 32.23], [6.48, 6.81, 32.23], [4.73, 9.42, 32.23], [0.76, 1.79, 32.23], [3.64, 8.89, 30.59], [7.45, 1.27, 30.63], [9.37, 3.78, 30.63], [1.75, 6.31, 30.67], [1.6, 9.34, 30.65], [9.37, 1.81, 30.63], [1.86, 4.43, 30.64], [3.62, 6.81, 30.68], [6.5, 3.88, 29.01], [4.55, 6.26, 29.13], [-5.02, 8.8, 29.07], [10.41, 1.33, 29.05], [4.48, 4.35, 29.11], [6.48, 6.83, 29.09], [4.73, 9.42, 28.94], [0.78, 1.82, 29.04], [3.65, 8.88, 27.26], [7.49, 1.27, 27.41], [-2.11, 3.77, 27.46], [1.77, 6.31, 27.5], [1.62, 9.31, 27.45], [9.4, 1.81, 27.45], [1.94, 4.45, 27.39], [3.65, 6.82, 27.57], [6.77, 3.94, 25.79], [4.73, 6.13, 26.17], [6.34, 8.64, 26.17], [10.58, 1.37, 26.02], [4.82, 4.31, 26.08], [6.49, 6.83, 25.98], [4.87, 9.52, 25.65], [0.75, 2.11, 25.9]], "largest_force_eV_per_A": 0.02}, "notes_on_the_results": {"warnings": ["The joined cell has rearranged, moving an atom of F in CaF₂ by 2.5 Å, and another search could end elsewhere.", "The crystals have begun to react or mix, and the values include that. These atoms have lost at least half of their shortest bonds to their own crystal, and are bonded to the other: 1 F of CaF₂ (from Ca to Al)."]}, "run_times": ["structure search with the learned potential PET-MAD and D3 (354 atoms): 1,054 s on 16 vCPUs (Intel Xeon).", "r²SCAN+rVV10 potentials and edges of a bulk crystal in our DFT code, 2 runs (3 to 8 atoms): 4 to 9 s each on 16 vCPUs (AMD EPYC, Intel Xeon).", "HSE06 band edges of a bulk crystal in our DFT code, 2 runs (3 to 8 atoms): 5 to 8 s each on 16 vCPUs (AMD EPYC, Intel Xeon).", "r²SCAN+rVV10 relaxation of a slab in our DFT code, 4 runs (162 to 354 atoms): 192 to 3,831 s each on 16 vCPUs (Intel Xeon).", "r²SCAN+rVV10 single point of a slab in our DFT code, 3 runs (162 to 354 atoms): 61 to 351 s each on 16 vCPUs (Intel Xeon)."]}